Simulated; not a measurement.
{"material": "I-42d MgGeAs₂(101) on R-3 MgPdF₆(11-20)", "family": "junctions of semiconductors and insulators", "design": {"substrate": "MgPdF6", "film": "MgGeAs2", "fit": 1}, "method": "One abrupt interface between two stoichiometric slabs in vacuum, at 0 K, with the film strained to the substrate. Indices are on the axes of each space group's standard setting. Each crystal was relaxed beforehand in r²SCAN+rVV10 in VASP. The learned potential PET-MAD ranked its faces and endings, and with D3 chose the arrangement, and but for magnetic metals and some other magnets set the film's thinning and inner displacements and each slab's far face, which DFT holds as they are. r²SCAN+rVV10 in our DFT code (PAW, 480 eV, dipole correction) relaxed up to 6 Å on each side of the interface, and the same atoms of each slab alone, for up to three pairs of endings. The values are those of the pair with the highest work of separation less the cost of its two cuts, which is the potential's less what the bare slabs gain in DFT. Band edges are those of the unstrained bulk crystals in HSE06, plus any spin–orbit shift from r²SCAN in VASP, lined up by the atoms' potentials in each slab's middle, and followed to the interface along any field there.", "check_against_measurements": {"summary": "The valence offsets were compared with published measurements on 103 pairs, whatever face was measured, and the conduction offsets on 40, many of them derived from measured gaps. They were 0.91 and 0.93 eV off (root mean square). Half of the valence offsets were within 0.38 eV, but 19 missed by over 1 eV, and the worst by 3.9 eV. Sorted afterwards, those with a face that is said to be made neutral by a partly filled plane, or with a warning of a field, did no better than predicting no change, and those with a gap of over 6 eV were about 1.2 eV off. The work and the dipole are unchecked. About a fifth of the library was added after this comparison: most of its magnets, ordered alloys and semimetals, every crystal of over 24 atoms, and those with Pr, Nd or a noble gas.", "properties": {"valence offset": {"bar": "missed, with a mean error in a change of 0.92 eV, against a bar of 0.35 and 1.76 for predicting no change", "least_change_taken_as_resolved": "0.95 eV"}, "conduction offset": {"bar": "missed, with a mean error in a change of 0.70 eV, against a bar of 0.35 and 1.42 for predicting no change", "least_change_taken_as_resolved": "0.95 eV"}}}, "known_limit": "Our DFT code often warns that a k-mesh, which is shifted off Γ, lacks the crystal's symmetry. For 107 bulk crystals with that warning, the HSE06 gaps were within 0.1 eV of VASP's. Its effect on the slabs is untested.", "warnings": ["Nothing tests how far the two crystals would react in time, or whether this interface could be grown. Other faces, endings or oxygen contents can give very different values."], "caution": "Some of these results are doubtful; see the notes after them.", "substrate": {"formula": "MgPdF6", "space_group": "R-3", "lattice_lengths_A": [4.859, 4.859, 13.521], "face": "(11-20)", "cells_in_the_ending": 1, "outer_planes_before_relaxing": "F, F₂ at 0.8 Å, MgPd at 1.6 Å, F₃ at 2.4 Å (the cut goes through a plane of F₃, and leaves it partly filled, with F)", "on_the_relaxed_bare_face": "each element's outermost atom lies at a depth of 0.0 Å for F, 1.5 Å for Pd and 1.9 Å for Mg", "hse06_gap_eV": 4.24, "r2scan_rvv10_gap_without_spin_orbit_coupling_eV": 2.47, "spin_orbit_coupling_included": true, "bare_ionisation_energy_eV": 11.3, "bare_electron_affinity_eV": 7.06}, "film": {"formula": "MgGeAs2", "space_group": "I-42d", "lattice_lengths_A": [5.944, 5.944, 11.071], "face": "(101)", "cells_in_the_ending": 2, "outer_planes_before_relaxing": "As, Mg₂ at 0.7 Å, As₂ at 1.4 Å, Ge₂ at 2.0 Å", "on_the_relaxed_bare_face": "each element's outermost atom lies at a depth of 0.0 Å for As, 0.8 Å for Mg and 1.4 Å for Ge", "note": "The lattice lengths are the unstrained crystal's, and the bare levels the strained film's.", "hse06_gap_eV": 1.51, "r2scan_rvv10_gap_without_spin_orbit_coupling_eV": 1.25, "spin_orbit_coupling_included": true, "bare_ionisation_energy_eV": 4.83, "bare_electron_affinity_eV": 3.32}, "fit": "2 cells of MgGeAs₂(101) on 2 of MgPdF₆(11-20), with [1-1-1] along [2-201], in 75.9 Å² and 208 atoms; the film is strained by +5.0% and −3.2% in the plane and −0.7% along its normal", "values": {"valence_offset_eV": 3.14, "conduction_offset_eV": 0.42, "work_of_separation_J_per_m2": 2.94, "shortest_distance_across_A": 1.89, "interface_dipole_eV": -3.32, "alignment": "staggered (type II), with the lower conduction edge in MgPdF₆ and the higher valence edge in MgGeAs₂"}, "standard_errors": {}, "definitions": {"valence_offset_eV": "The film's valence edge less the substrate's.", "conduction_offset_eV": "The film's conduction edge less the substrate's.", "work_of_separation_J_per_m2": "The energy to part the interface into two relaxed slabs, with the film still strained.", "shortest_distance_across_A": "The shortest distance between an atom of the substrate and one of the film.", "interface_dipole_eV": "How far joining raises the film's levels against the substrate's, from where a common vacuum level puts them."}, "search": ["the learned potential PET-MAD, with D3's dispersion, relaxed 32 placings, and has a work of separation of 3.21 J/m² for this one", "MgPdF₆ ends, before relaxing and in one cell of its face, in F, F₂ at 0.8 Å, MgPd at 1.6 Å, F₃ at 2.4 Å (the cut goes through a plane of F₃, and leaves it partly filled, with F)", "MgGeAs₂(101) is made neutral by a partly filled outer plane, and ends, before relaxing and in 2 cells of its face, in As, Mg₂ at 0.7 Å, As₂ at 1.4 Å, Ge₂ at 2.0 Å"], "other_endings": [], "bonding": "shortest distance across 1.89 Å (Mg–F, the film's atom first); contacts within 1.17 times their covalent radii and 0.7 Å of both atoms' shortest: Mg–F 13.2 per nm² at 1.89–2.04 Å", "structure": {"cell_A": [[0.861, 7.145, 0.0], [-10.617, 0.0, 0.0], [0.0, 0.0, 60.48]], "symbols": "F F F Mg Pd F F F F F F Mg Pd F F F F F F Mg Pd F F F F F F Mg Pd F F F F F F Mg Pd F F F F F F Mg Pd F F F F F F Mg Pd F F F F F F Mg Pd F F F F F F Mg Pd F F F F F F Mg Pd F F F F F F Mg Pd F F F F F F Mg Pd F F F F F F Mg Pd F F F F F F Mg Pd F F F F F F Mg Pd F F F F F F Mg Pd F F F As Mg Mg As As Ge Ge As As Ge Ge As As Mg Mg As As Mg Mg As As Ge Ge As As Ge Ge As As Mg Mg As As Mg Mg As As Ge Ge As As Ge Ge As As Mg Mg As As Mg Mg As As Ge Ge As As Ge Ge As As Mg Mg As As Mg Mg As As Ge Ge As As Ge Ge As As Mg Mg As", "substrate_atoms": 128, "positions_from_the_learned_potential_A": [[-1.63, 0.38, 6.93], [-4.2, 0.43, 7.55], [-1.94, 5.28, 7.87], [-2.34, 3.75, 8.91], [-1.77, 7.14, 8.44], [-2.44, 1.85, 8.99], [-0.14, 6.64, 9.42], [-4.1, 4.13, 9.45], [-2.78, 6.65, 10.06], [-1.27, 4.17, 10.4], [0.12, 1.87, 10.32], [-4.44, 7.14, 11.01], [-4.9, 3.58, 11.12], [-4.61, 5.33, 11.84], [-3.21, 3.03, 11.82], [-1.68, 0.55, 11.94], [-0.48, 3.01, 12.69], [-4.29, 0.54, 12.65], [-2.0, 5.39, 12.75], [-2.22, 3.57, 13.5], [-1.79, 7.14, 13.5], [-2.43, 1.75, 14.24], [-0.15, 6.61, 14.32], [-3.91, 4.12, 14.37], [-2.77, 6.6, 15.06], [-1.22, 4.11, 15.11], [0.21, 1.82, 15.19], [-4.45, 7.14, 15.93], [-4.88, 3.57, 15.93], [-4.66, 5.33, 16.67], [-3.23, 3.04, 16.75], [-1.68, 0.55, 16.8], [-0.54, 3.02, 17.49], [-4.3, 0.53, 17.54], [-2.02, 5.39, 17.62], [-2.22, 3.57, 18.36], [-1.79, 7.14, 18.36], [-2.43, 1.75, 19.09], [-0.15, 6.61, 19.18], [-3.91, 4.12, 19.23], [-2.77, 6.6, 19.92], [-1.22, 4.11, 19.97], [0.21, 1.82, 20.05], [-4.45, 7.14, 20.79], [-4.88, 3.57, 20.79], [-4.64, 5.33, 21.54], [-3.24, 3.11, 21.69], [-1.68, 0.64, 21.69], [-0.57, 3.1, 22.38], [-4.33, 0.67, 22.44], [-2.06, 5.59, 22.6], [-2.22, 3.76, 23.23], [-2.68, 0.22, 23.26], [-2.44, 1.97, 24.04], [-0.16, 6.88, 24.15], [-3.74, 4.38, 24.59], [-2.8, 7.01, 24.88], [-1.2, 4.21, 24.96], [-9.41, 0.88, 26.35], [-4.43, 6.16, 25.49], [-4.8, 3.26, 25.89], [-3.36, 5.81, 27.03], [-3.14, 3.15, 26.95], [-0.52, 3.39, 27.4], [-6.94, 0.38, 6.93], [-9.51, 0.43, 7.55], [-7.25, 5.28, 7.87], [-7.65, 3.75, 8.91], [-7.08, 7.14, 8.44], [-7.75, 1.85, 8.99], [-5.45, 6.64, 9.42], [-9.41, 4.13, 9.45], [-8.09, 6.65, 10.06], [-6.58, 4.17, 10.4], [-5.19, 1.87, 10.32], [-9.75, 7.14, 11.01], [0.4, 3.58, 11.12], [-9.92, 5.33, 11.84], [-8.52, 3.03, 11.82], [-6.98, 0.55, 11.94], [-5.79, 3.01, 12.69], [-9.6, 0.54, 12.65], [-7.31, 5.39, 12.75], [-7.53, 3.57, 13.5], [-7.1, 7.14, 13.5], [-7.74, 1.75, 14.24], [-5.46, 6.61, 14.32], [-9.21, 4.12, 14.37], [-8.07, 6.6, 15.06], [-6.52, 4.11, 15.11], [-5.1, 1.82, 15.19], [-9.76, 7.14, 15.93], [-10.19, 3.57, 15.93], [-9.96, 5.33, 16.67], [-8.54, 3.04, 16.75], [-6.99, 0.55, 16.8], [-5.85, 3.02, 17.49], [-9.61, 0.53, 17.54], [-7.32, 5.39, 17.62], [-7.53, 3.57, 18.36], [-7.1, 7.14, 18.36], [-7.74, 1.75, 19.09], [-5.46, 6.61, 19.18], [-9.21, 4.12, 19.23], [-8.07, 6.6, 19.92], [-6.52, 4.11, 19.97], [-5.1, 1.82, 20.05], [-9.76, 7.14, 20.79], [-10.19, 3.57, 20.79], [0.63, 5.33, 21.55], [-8.55, 2.93, 21.6], [-7.02, 0.52, 21.73], [-5.79, 2.99, 22.39], [-9.62, 0.42, 22.5], [-7.33, 5.21, 22.33], [-7.5, 3.38, 23.16], [-7.11, 6.88, 23.18], [-7.75, 1.45, 24.12], [-5.45, 6.21, 23.86], [-9.12, 3.8, 24.1], [-8.07, 6.08, 24.68], [-6.51, 3.38, 24.92], [-5.82, 7.12, 26.32], [-9.64, 6.7, 25.62], [-10.07, 3.59, 25.77], [-0.32, 6.11, 26.9], [-8.44, 3.24, 26.8], [-5.91, 2.32, 27.2], [-1.45, 5.25, 53.55], [-0.76, 0.13, 52.66], [-5.82, 3.46, 52.11], [-0.42, 3.1, 52.49], [-5.29, 6.06, 52.42], [-8.58, 3.61, 52.09], [-2.94, 6.3, 51.78], [-3.89, 1.77, 51.28], [-8.82, 5.94, 51.18], [-1.87, 2.93, 50.47], [-6.65, 6.79, 50.51], [-7.77, 2.12, 50.09], [-2.09, 5.25, 49.8], [0.22, 6.27, 49.13], [-5.41, 2.75, 49.12], [-0.98, 1.68, 48.55], [-5.88, 5.39, 48.58], [-9.21, 2.42, 47.83], [-3.47, 5.99, 47.83], [-9.44, 4.97, 47.1], [-4.56, 1.39, 47.1], [-7.21, 5.66, 46.54], [-2.33, 2.09, 46.54], [-2.46, 4.48, 45.92], [-8.2, 0.91, 45.92], [-0.33, 5.39, 45.25], [-6.07, 1.82, 45.25], [-6.32, 4.24, 44.75], [-1.44, 0.67, 44.75], [-9.77, 1.56, 43.94], [-4.03, 5.13, 43.94], [-10.12, 4.13, 43.32], [-5.24, 0.56, 43.32], [-7.73, 4.82, 42.63], [-2.85, 1.25, 42.63], [-8.83, 0.22, 41.9], [-3.09, 3.79, 41.9], [-6.59, 0.92, 41.34], [-0.85, 4.49, 41.34], [-0.98, 6.88, 40.72], [-6.72, 3.31, 40.72], [-10.33, 0.65, 40.05], [-4.59, 4.22, 40.05], [-4.84, 6.64, 39.54], [0.04, 3.07, 39.54], [-8.29, 3.96, 38.74], [-3.41, 0.39, 38.74], [-8.64, 6.53, 38.12], [-3.76, 2.96, 38.12], [-7.11, 0.07, 37.42], [-1.38, 3.64, 37.42], [-7.35, 2.62, 36.7], [-1.61, 6.19, 36.7], [-5.12, 3.32, 36.14], [0.62, 6.89, 36.14], [-0.37, 2.14, 35.52], [-5.25, 5.71, 35.52], [-8.86, 3.04, 34.85], [-3.12, 6.62, 34.85], [-4.22, 1.89, 34.34], [-9.1, 5.46, 34.34], [-6.81, 6.36, 33.53], [-1.93, 2.78, 33.53], [-7.86, 1.82, 32.99], [-2.37, 5.36, 32.93], [-5.5, 2.46, 32.06], [0.05, 5.75, 32.15], [-5.8, 5.05, 31.42], [-0.89, 1.21, 31.72], [-3.56, 5.9, 30.87], [-9.33, 2.12, 31.12], [-9.7, 4.29, 30.06], [-4.67, 1.03, 29.97], [-7.74, 5.64, 30.18], [-2.49, 2.13, 29.88], [-1.99, 4.49, 29.61], [-9.09, 0.67, 29.12], [-7.52, 1.67, 26.16], [-1.86, 4.71, 26.79], [-0.99, 0.25, 29.31]], "relaxed_positions_A": [[-1.63, 0.38, 6.93], [-4.2, 0.43, 7.55], [-1.94, 5.28, 7.87], [-2.34, 3.75, 8.91], [-1.77, 7.14, 8.44], [-2.44, 1.85, 8.99], [-0.14, 6.64, 9.42], [-4.1, 4.13, 9.45], [-2.78, 6.65, 10.06], [-1.27, 4.17, 10.4], [0.12, 1.87, 10.32], [-4.44, 7.14, 11.01], [-4.9, 3.58, 11.12], [-4.61, 5.33, 11.84], [-3.21, 3.03, 11.82], [-1.68, 0.55, 11.94], [-0.48, 3.01, 12.69], [-4.29, 0.54, 12.65], [-2.0, 5.39, 12.75], [-2.22, 3.57, 13.5], [-1.79, 7.14, 13.5], [-2.43, 1.75, 14.24], [-0.15, 6.61, 14.32], [-3.91, 4.12, 14.37], [-2.77, 6.6, 15.06], [-1.22, 4.11, 15.11], [0.21, 1.82, 15.19], [-4.45, 7.14, 15.93], [-4.88, 3.57, 15.93], [-4.66, 5.33, 16.67], [-3.23, 3.04, 16.75], [-1.68, 0.55, 16.8], [-0.54, 3.02, 17.49], [-4.3, 0.53, 17.54], [-2.02, 5.39, 17.62], [-2.22, 3.57, 18.36], [-1.79, 7.14, 18.36], [-2.43, 1.75, 19.09], [-0.15, 6.61, 19.18], [-3.91, 4.12, 19.23], [-2.77, 6.6, 19.92], [-1.22, 4.11, 19.97], [0.21, 1.82, 20.05], [-4.45, 7.14, 20.79], [-4.88, 3.57, 20.79], [-4.64, 5.32, 21.52], [-3.24, 3.11, 21.67], [-1.69, 0.62, 21.66], [-0.58, 3.08, 22.35], [-4.35, 0.65, 22.4], [-2.04, 5.55, 22.56], [-2.23, 3.76, 23.26], [-2.68, 0.2, 23.24], [-2.46, 1.97, 24.0], [-0.14, 6.85, 24.1], [-3.73, 4.43, 24.53], [-2.8, 6.99, 24.85], [-1.19, 4.16, 24.95], [-9.48, 0.84, 26.36], [-4.45, 6.15, 25.49], [-4.78, 3.25, 25.78], [-3.39, 5.72, 26.99], [-3.12, 3.03, 26.81], [-0.47, 3.36, 27.41], [-6.94, 0.38, 6.93], [-9.51, 0.43, 7.55], [-7.25, 5.28, 7.87], [-7.65, 3.75, 8.91], [-7.08, 7.14, 8.44], [-7.75, 1.85, 8.99], [-5.45, 6.64, 9.42], [-9.41, 4.13, 9.45], [-8.09, 6.65, 10.06], [-6.58, 4.17, 10.4], [-5.19, 1.87, 10.32], [-9.75, 7.14, 11.01], [0.4, 3.58, 11.12], [-9.92, 5.33, 11.84], [-8.52, 3.03, 11.82], [-6.98, 0.55, 11.94], [-5.79, 3.01, 12.69], [-9.6, 0.54, 12.65], [-7.31, 5.39, 12.75], [-7.53, 3.57, 13.5], [-7.1, 7.14, 13.5], [-7.74, 1.75, 14.24], [-5.46, 6.61, 14.32], [-9.21, 4.12, 14.37], [-8.07, 6.6, 15.06], [-6.52, 4.11, 15.11], [-5.1, 1.82, 15.19], [-9.76, 7.14, 15.93], [-10.19, 3.57, 15.93], [-9.96, 5.33, 16.67], [-8.54, 3.04, 16.75], [-6.99, 0.55, 16.8], [-5.85, 3.02, 17.49], [-9.61, 0.53, 17.54], [-7.32, 5.39, 17.62], [-7.53, 3.57, 18.36], [-7.1, 7.14, 18.36], [-7.74, 1.75, 19.09], [-5.46, 6.61, 19.18], [-9.21, 4.12, 19.23], [-8.07, 6.6, 19.92], [-6.52, 4.11, 19.97], [-5.1, 1.82, 20.05], [-9.76, 7.14, 20.79], [-10.19, 3.57, 20.79], [0.63, 5.32, 21.53], [-8.55, 2.96, 21.58], [-7.0, 0.55, 21.68], [-5.79, 2.99, 22.36], [-9.61, 0.44, 22.45], [-7.34, 5.21, 22.3], [-7.5, 3.44, 23.2], [-7.1, 6.92, 23.17], [-7.68, 1.53, 24.16], [-5.42, 6.29, 23.82], [-9.17, 3.8, 24.05], [-8.08, 6.1, 24.66], [-6.44, 3.67, 24.83], [-5.93, 6.94, 26.35], [-9.68, 6.62, 25.62], [-10.05, 3.56, 25.76], [-0.4, 6.04, 26.84], [-8.39, 3.18, 26.71], [-5.89, 2.16, 26.96], [-1.43, 5.28, 53.63], [-0.73, 0.15, 52.75], [-5.79, 3.49, 52.19], [-0.39, 3.13, 52.57], [-5.26, 6.09, 52.5], [-8.56, 3.63, 52.17], [-2.91, 6.32, 51.87], [-3.86, 1.8, 51.36], [-8.8, 5.97, 51.26], [-1.84, 2.95, 50.55], [-6.62, 6.81, 50.59], [-7.74, 2.14, 50.17], [-2.07, 5.28, 49.88], [0.25, 6.29, 49.21], [-5.39, 2.77, 49.21], [-0.95, 1.7, 48.63], [-5.86, 5.42, 48.66], [-9.18, 2.44, 47.91], [-3.44, 6.02, 47.91], [-9.42, 4.99, 47.18], [-4.54, 1.42, 47.18], [-7.18, 5.69, 46.63], [-2.3, 2.11, 46.63], [-2.44, 4.51, 46.01], [-8.17, 0.93, 46.01], [-0.3, 5.42, 45.33], [-6.04, 1.84, 45.33], [-6.29, 4.26, 44.83], [-1.41, 0.69, 44.83], [-9.74, 1.58, 44.02], [-4.0, 5.16, 44.02], [-10.09, 4.16, 43.41], [-5.21, 0.58, 43.41], [-7.7, 4.84, 42.71], [-2.83, 1.27, 42.71], [-8.8, 0.24, 41.98], [-3.06, 3.82, 41.98], [-6.57, 0.94, 41.42], [-0.83, 4.51, 41.42], [-0.96, 6.91, 40.8], [-6.7, 3.33, 40.8], [-10.31, 0.67, 40.13], [-4.57, 4.24, 40.13], [-4.81, 6.66, 39.63], [0.07, 3.09, 39.63], [-8.26, 3.98, 38.82], [-3.38, 0.41, 38.82], [-8.61, 6.56, 38.2], [-3.74, 2.98, 38.2], [-7.09, 0.1, 37.51], [-1.35, 3.67, 37.51], [-7.32, 2.64, 36.78], [-1.58, 6.21, 36.78], [-5.09, 3.34, 36.22], [0.65, 6.91, 36.22], [-0.34, 2.16, 35.6], [-5.22, 5.73, 35.6], [-8.83, 3.07, 34.93], [-3.09, 6.64, 34.93], [-4.2, 1.91, 34.42], [-9.08, 5.49, 34.42], [-6.79, 6.38, 33.62], [-1.91, 2.81, 33.62], [-7.85, 1.85, 33.06], [-2.38, 5.38, 33.01], [-5.48, 2.47, 32.14], [0.07, 5.77, 32.3], [-5.8, 5.08, 31.47], [-0.91, 1.2, 31.8], [-3.55, 5.97, 30.95], [-9.36, 2.15, 31.22], [-9.75, 4.35, 30.17], [-4.65, 1.09, 30.02], [-7.76, 5.67, 30.25], [-2.49, 2.2, 29.92], [-2.06, 4.56, 29.61], [-9.06, 0.72, 29.21], [-7.61, 1.5, 26.19], [-1.87, 4.62, 26.79], [-0.98, 0.35, 29.37]], "largest_force_eV_per_A": 0.059}, "notes_on_the_results": {"warnings": ["Alone, the slab of MgPdF₆ has states deep in its gap, as a face that isn't fully reconstructed does. Its bare levels, the dipole and the work may therefore be far from a real surface's, and so may the line-up where the crystals hardly bond.", "MgGeAs₂'s bare levels, and so the dipole, are those of its partly filled plane, and may be far from a real surface's. So may the line-up, where the crystals hardly bond.", "The joined cell has next to no gap in r²SCAN, so the offsets depend on how the states there are filled.", "The joined cell has rearranged, moving an atom of F in MgPdF₆ by 3.0 Å and an atom of Mg in MgGeAs₂ by 2.7 Å, and another search could end elsewhere.", "The crystals have begun to react or mix, and the values include that. These atoms have lost at least half of their shortest bonds to their own crystal, and are bonded to the other: 4 F of MgPdF₆ (from Pd to Mg) and 2 Mg of MgGeAs₂ (from As to F)."]}, "run_times": ["structure search with the learned potential PET-MAD and D3 (208 atoms): 1,219 s on 16 vCPUs (AMD EPYC).", "r²SCAN+rVV10 potentials and edges of a bulk crystal in our DFT code, 2 runs (8 atoms): 6 to 14 s each on 16 vCPUs (AMD EPYC, Intel Xeon).", "HSE06 band edges of a bulk crystal in our DFT code, 2 runs (8 atoms): 21 s each on 16 vCPUs (AMD EPYC, Intel Xeon).", "r²SCAN+rVV10 relaxation of a slab in our DFT code, 3 runs (80 to 208 atoms): 74 to 1,335 s each on 16 vCPUs (AMD EPYC, Intel Xeon).", "r²SCAN+rVV10 single point of a slab in our DFT code, 3 runs (80 to 208 atoms): 61 to 558 s each on 16 vCPUs (AMD EPYC)."]}